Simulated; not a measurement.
{"title": "Electromigration through the bulk of AuAl: activation energies and diffusion coefficients", "crystal": {"formula": "AuAl", "structure": "space group P2_1/m", "space group": "P2_1/m (11)", "r²SCAN conventional cell's edges in Å, and its angles": [6.331, 3.42, 6.349, 90.0, 92.222, 90.0]}, "method": "Plane-wave PAW DFT in our DFT code, in a periodic cell of 96 sites, at the perfect crystal's lattice at 0 K, with no spin–orbit coupling or zero-point energy. The learned potential PET-MAD proposed the starting structures, and gives none of the values. Structures and vibrations are r²SCAN's, without spin, with 0.25 eV of Gaussian smearing and k-points about 0.25 Å⁻¹ apart. Energies are single points on an interpolated mesh that is three times as fine, extrapolated from 0.15 eV of smearing to none, each with a search for lower electronic and magnetic states at 0.34 Å⁻¹. PBEsol and RPBE take those structures, scaled to their own volumes of the crystal. The smooth cutoff's middle is 420 eV in r²SCAN and 360 eV in the others. Each energy is corrected to zero pressure, by r²SCAN's stress and bulk modulus. Saddles are from climbing-image elastic bands, and each carrier counts only the lowest routes that were found.", "lab_check": "This method missed its lab check. The main method differed from the measured values of 12 energies of vacancies' formation and migration by 12% on average; 5 elements' activation energies of self-diffusion by 3% on average; 5 elements' diffusion coefficients at high temperatures by a factor of 6.9 on average (all too low); 7 tracers' activation energies in compounds by 27% on average (5 too high); and 4 tracers' diffusion coefficients in compounds by a factor of 110 on average (all too low). Those are in Al, Co, Cu, Mo, MoSi2, Ni2Si, Ni3Al, NiAl, TiAl and W, and we found no firm value for Ru, Rh or Ir. Only the compounds' tracers were outside our limits. Compounds were taken as exactly stoichiometric, though a slight excess of one element can move their energies by more than these misses.", "our_tests": "In r²SCAN, in five or six crystals of high symmetry, cells of over twice the size moved 24 single defects' formation energies by 2% on average (0.13 eV at most), and 10 vacancies' barriers by 2% (0.08 eV). One of those cells' 9 searches for an interstitial missed its lowest form, by 0.2 eV. Denser k-points moved such energies by under 1% on average, and prefactors by up to threefold. A second search, on another potential, repeated 20 of 20 defects' barriers, and VASP's single points differed on 13 by under 1% on average (0.04 eV at most). A search can still miss a lower form or route. ", "about": "A current moves atoms by biasing their diffusion, and this gives that diffusion through the bulk, from the listed carriers alone. Their walks' count of parallel paths can be threefold off. A narrow line's surfaces and boundaries are usually faster. An activation energy is the slope of an Arrhenius plot at 300 °C, and includes the carrier's formation. An element's D is its drift speed under a unit force on its atoms, times kT. It counts only net transport. Cycles that swap like atoms add nothing to it, so a tracer can diffuse many times faster, with a lower activation energy. The faster element's drift first changes the composition, while a void needs whole formula units to leave, whose D is that with the composition kept. The divacancy has one vacancy of each element, and an antisite's vacancy is on the sites that the antisite has joined. Defects are dilute and in equilibrium, which a real film may be far from at 400 °C or less. All methods take their entropies from r²SCAN's classical harmonic vibrations, with any under 0.7 THz raised to that, and with an even thermal expansion to first order. Electrons' and spins' entropies are left out. A compound's formation energies are effective ones: the slope of the Arrhenius plot of a defect's number at 300 °C, at a fixed composition, which is about zero for the defect that holds an excess. An excess of either element is held in solution, though a real crystal may shed it as another phase. The temperatures stand for a working chip, an accelerated test and the hottest step in making its wiring, at zero pressure. The current's force isn't calculated here.", "by composition": {"stoichiometric": {"across (100)": {"each carrier's activation energy at its limiting saddle, eV": {"Al vacancy": {"r²SCAN": 1.68, "PBEsol": 1.87, "RPBE": 1.49}, "Au vacancy": {"r²SCAN": 2.08, "PBEsol": 2.23, "RPBE": 1.73}, "Al antisite with a vacancy": {"r²SCAN": 2.79, "PBEsol": 3.08, "RPBE": 2.29}, "Au antisite with a vacancy": {"r²SCAN": 2.76, "PBEsol": 2.8, "RPBE": 2.5}, "divacancy": {"r²SCAN": 2.32, "PBEsol": 2.52, "RPBE": 1.95}, "Al interstitial": {"r²SCAN": 2.5, "PBEsol": 2.48, "RPBE": 2.14}, "Au interstitial": {"r²SCAN": 2.82, "PBEsol": 2.68, "RPBE": 2.5}}, "Al": {"set mainly, in r²SCAN at 300 °C, by the": "Al vacancy", "activation energy, eV": {"r²SCAN": 1.69, "PBEsol": 1.87, "RPBE": 1.49, "spread": "0.38 eV, or 23% of their mean size"}, "r²SCAN prefactor, cm²/s": 0.3, "r²SCAN activation volume, in atoms' volumes": 0.84, "log10 of D, in cm²/s": {"100 °C": {"r²SCAN": -23.3, "PBEsol": -26.0, "RPBE": -20.5, "spread": 5.5}, "300 °C": {"r²SCAN": -15.3, "PBEsol": -17.2, "RPBE": -13.5, "spread": 3.7}, "400 °C": {"r²SCAN": -13.1, "PBEsol": -14.7, "RPBE": -11.6, "spread": 3.1}}}, "Au": {"set mainly, in r²SCAN at 300 °C, by the": "Au vacancy", "activation energy, eV": {"r²SCAN": 2.1, "PBEsol": 2.24, "RPBE": 1.76, "spread": "0.48 eV, or 24% of their mean size"}, "r²SCAN prefactor, cm²/s": 0.2, "r²SCAN activation volume, in atoms' volumes": 0.99, "log10 of D, in cm²/s": {"100 °C": {"r²SCAN": -29.1, "PBEsol": -31.0, "RPBE": -24.4, "spread": 6.6}, "300 °C": {"r²SCAN": -19.2, "PBEsol": -20.4, "RPBE": -16.2, "spread": 4.2}, "400 °C": {"r²SCAN": -16.5, "PBEsol": -17.5, "RPBE": -13.9, "spread": 3.6}}}, "whole formula units": {"set mainly, in r²SCAN at 300 °C, by the": "Au vacancy", "activation energy, eV": {"r²SCAN": 2.1, "PBEsol": 2.24, "RPBE": 1.76, "spread": "0.48 eV, or 24% of their mean size"}, "r²SCAN prefactor, cm²/s": 0.4, "r²SCAN activation volume, in atoms' volumes": 0.99, "log10 of D, in cm²/s": {"100 °C": {"r²SCAN": -28.8, "PBEsol": -30.7, "RPBE": -24.1, "spread": 6.6}, "300 °C": {"r²SCAN": -18.9, "PBEsol": -20.1, "RPBE": -15.9, "spread": 4.2}, "400 °C": {"r²SCAN": -16.2, "PBEsol": -17.2, "RPBE": -13.6, "spread": 3.6}}}}, "along b": {"each carrier's activation energy at its limiting saddle, eV": {"Al vacancy": {"r²SCAN": 1.48, "PBEsol": 1.65, "RPBE": 1.29}, "Au vacancy": {"r²SCAN": 1.62, "PBEsol": 1.74, "RPBE": 1.35}, "Al antisite with a vacancy": {"r²SCAN": 2.17, "PBEsol": 2.46, "RPBE": 1.78}, "Au antisite with a vacancy": {"r²SCAN": 2.48, "PBEsol": 2.51, "RPBE": 2.21}, "divacancy": {"r²SCAN": 1.78, "PBEsol": 1.97, "RPBE": 1.5}, "Al interstitial": {"r²SCAN": 2.06, "PBEsol": 2.09, "RPBE": 1.79}, "Au interstitial": {"r²SCAN": 2.28, "PBEsol": 2.12, "RPBE": 2.03}}, "Al": {"set mainly, in r²SCAN at 300 °C, by the": "Al vacancy", "activation energy, eV": {"r²SCAN": 1.51, "PBEsol": 1.65, "RPBE": 1.32, "spread": "0.34 eV, or 23% of their mean size"}, "r²SCAN prefactor, cm²/s": 0.1, "r²SCAN activation volume, in atoms' volumes": 0.71, "log10 of D, in cm²/s": {"100 °C": {"r²SCAN": -21.2, "PBEsol": -23.3, "RPBE": -18.5, "spread": 4.8}, "300 °C": {"r²SCAN": -14.1, "PBEsol": -15.5, "RPBE": -12.3, "spread": 3.2}, "400 °C": {"r²SCAN": -12.2, "PBEsol": -13.4, "RPBE": -10.6, "spread": 2.8}}}, "Au": {"set mainly, in r²SCAN at 300 °C, by the": "Au vacancy", "activation energy, eV": {"r²SCAN": 1.66, "PBEsol": 1.76, "RPBE": 1.4, "spread": "0.36 eV, or 22% of their mean size"}, "r²SCAN prefactor, cm²/s": 0.02, "r²SCAN activation volume, in atoms' volumes": 0.86, "log10 of D, in cm²/s": {"100 °C": {"r²SCAN": -24.2, "PBEsol": -25.6, "RPBE": -20.6, "spread": 5.0}, "300 °C": {"r²SCAN": -16.4, "PBEsol": -17.4, "RPBE": -14.1, "spread": 3.3}, "400 °C": {"r²SCAN": -14.2, "PBEsol": -15.1, "RPBE": -12.2, "spread": 2.9}}}, "whole formula units": {"set mainly, in r²SCAN at 300 °C, by the": "Au vacancy", "activation energy, eV": {"r²SCAN": 1.66, "PBEsol": 1.76, "RPBE": 1.4, "spread": "0.36 eV, or 22% of their mean size"}, "r²SCAN prefactor, cm²/s": 0.03, "r²SCAN activation volume, in atoms' volumes": 0.86, "log10 of D, in cm²/s": {"100 °C": {"r²SCAN": -23.9, "PBEsol": -25.3, "RPBE": -20.3, "spread": 5.0}, "300 °C": {"r²SCAN": -16.1, "PBEsol": -17.1, "RPBE": -13.8, "spread": 3.3}, "400 °C": {"r²SCAN": -13.9, "PBEsol": -14.8, "RPBE": -11.9, "spread": 2.9}}}}, "across (001)": {"each carrier's activation energy at its limiting saddle, eV": {"Al vacancy": {"r²SCAN": 1.68, "PBEsol": 1.87, "RPBE": 1.49}, "Au vacancy": {"r²SCAN": 2.08, "PBEsol": 2.23, "RPBE": 1.73}, "Al antisite with a vacancy": {"r²SCAN": 2.79, "PBEsol": 3.08, "RPBE": 2.29}, "Au antisite with a vacancy": {"r²SCAN": 2.82, "PBEsol": 2.88, "RPBE": 2.55}, "divacancy": {"r²SCAN": 2.24, "PBEsol": 2.44, "RPBE": 1.89}, "Al interstitial": {"r²SCAN": 2.72, "PBEsol": 2.8, "RPBE": 2.36}, "Au interstitial": {"r²SCAN": 2.88, "PBEsol": 2.68, "RPBE": 2.52}}, "Al": {"set mainly, in r²SCAN at 300 °C, by the": "Al vacancy", "activation energy, eV": {"r²SCAN": 1.67, "PBEsol": 1.86, "RPBE": 1.47, "spread": "0.39 eV, or 23% of their mean size"}, "r²SCAN prefactor, cm²/s": 0.2, "r²SCAN activation volume, in atoms' volumes": 0.8, "log10 of D, in cm²/s": {"100 °C": {"r²SCAN": -23.4, "PBEsol": -26.0, "RPBE": -20.6, "spread": 5.4}, "300 °C": {"r²SCAN": -15.5, "PBEsol": -17.2, "RPBE": -13.6, "spread": 3.6}, "400 °C": {"r²SCAN": -13.3, "PBEsol": -14.8, "RPBE": -11.7, "spread": 3.1}}}, "Au": {"set mainly, in r²SCAN at 300 °C, by the": "Au vacancy", "activation energy, eV": {"r²SCAN": 2.11, "PBEsol": 2.25, "RPBE": 1.76, "spread": "0.49 eV, or 24% of their mean size"}, "r²SCAN prefactor, cm²/s": 0.2, "r²SCAN activation volume, in atoms' volumes": 1.01, "log10 of D, in cm²/s": {"100 °C": {"r²SCAN": -29.1, "PBEsol": -31.0, "RPBE": -24.4, "spread": 6.6}, "300 °C": {"r²SCAN": -19.2, "PBEsol": -20.4, "RPBE": -16.2, "spread": 4.2}, "400 °C": {"r²SCAN": -16.4, "PBEsol": -17.5, "RPBE": -13.9, "spread": 3.6}}}, "whole formula units": {"set mainly, in r²SCAN at 300 °C, by the": "Au vacancy", "activation energy, eV": {"r²SCAN": 2.11, "PBEsol": 2.24, "RPBE": 1.76, "spread": "0.49 eV, or 24% of their mean size"}, "r²SCAN prefactor, cm²/s": 0.5, "r²SCAN activation volume, in atoms' volumes": 1.01, "log10 of D, in cm²/s": {"100 °C": {"r²SCAN": -28.8, "PBEsol": -30.7, "RPBE": -24.1, "spread": 6.6}, "300 °C": {"r²SCAN": -18.9, "PBEsol": -20.1, "RPBE": -15.9, "spread": 4.2}, "400 °C": {"r²SCAN": -16.1, "PBEsol": -17.2, "RPBE": -13.6, "spread": 3.6}}}}}, "0.2 at.% more Al": {"across (100)": {"each carrier's activation energy at its limiting saddle, eV": {"Al vacancy": {"r²SCAN": 2.11, "PBEsol": 2.35, "RPBE": 1.83}, "Au vacancy": {"r²SCAN": 1.65, "PBEsol": 1.75, "RPBE": 1.38}, "Al antisite with a vacancy": {"r²SCAN": 1.51, "PBEsol": 1.64, "RPBE": 1.25}, "Au antisite with a vacancy": {"r²SCAN": 4.04, "PBEsol": 4.25, "RPBE": 3.55}, "divacancy": {"r²SCAN": 2.32, "PBEsol": 2.52, "RPBE": 1.95}, "Al interstitial": {"r²SCAN": 2.08, "PBEsol": 2.0, "RPBE": 1.79}, "Au interstitial": {"r²SCAN": 3.24, "PBEsol": 3.16, "RPBE": 2.84}}, "Al": {"set mainly, in r²SCAN at 300 °C, by the": "Al vacancy", "activation energy, eV": {"r²SCAN": 1.99, "PBEsol": 1.99, "RPBE": 1.77, "spread": "0.23 eV, or 12% of their mean size"}, "r²SCAN prefactor, cm²/s": 0.9, "r²SCAN activation volume, in atoms' volumes": 0.84, "log10 of D, in cm²/s": {"100 °C": {"r²SCAN": -25.4, "PBEsol": -26.8, "RPBE": -22.0, "spread": 4.8}, "300 °C": {"r²SCAN": -17.6, "PBEsol": -17.8, "RPBE": -15.1, "spread": 2.7}, "400 °C": {"r²SCAN": -14.9, "PBEsol": -15.2, "RPBE": -12.8, "spread": 2.4}}}, "Au": {"set mainly, in r²SCAN at 300 °C, by the": "Au vacancy", "activation energy, eV": {"r²SCAN": 1.63, "PBEsol": 1.73, "RPBE": 1.37, "spread": "0.37 eV, or 23% of their mean size"}, "r²SCAN prefactor, cm²/s": 0.003, "r²SCAN activation volume, in atoms' volumes": 0.84, "log10 of D, in cm²/s": {"100 °C": {"r²SCAN": -24.4, "PBEsol": -25.8, "RPBE": -20.9, "spread": 4.9}, "300 °C": {"r²SCAN": -16.8, "PBEsol": -17.7, "RPBE": -14.5, "spread": 3.2}, "400 °C": {"r²SCAN": -14.7, "PBEsol": -15.4, "RPBE": -12.7, "spread": 2.7}}}, "whole formula units": {"set mainly, in r²SCAN at 300 °C, by the": "Al vacancy", "shares in that control, as d ln D / d ln(the carrier's rate)": {"Al vacancy": 0.61, "Au vacancy": 0.24, "Al interstitial": 0.1}, "activation energy, eV": {"r²SCAN": 1.97, "PBEsol": 1.89, "RPBE": 1.71, "spread": "0.26 eV, or 14% of their mean size"}, "r²SCAN prefactor, cm²/s": 0.9, "r²SCAN activation volume, in atoms' volumes": 0.85, "log10 of D, in cm²/s": {"100 °C": {"r²SCAN": -25.5, "PBEsol": -26.7, "RPBE": -22.0, "spread": 4.7}, "300 °C": {"r²SCAN": -17.4, "PBEsol": -17.8, "RPBE": -14.9, "spread": 2.9}, "400 °C": {"r²SCAN": -14.8, "PBEsol": -15.3, "RPBE": -12.8, "spread": 2.5}}}}, "along b": {"each carrier's activation energy at its limiting saddle, eV": {"Al vacancy": {"r²SCAN": 1.9, "PBEsol": 2.13, "RPBE": 1.63}, "Au vacancy": {"r²SCAN": 1.19, "PBEsol": 1.26, "RPBE": 1.01}, "Al antisite with a vacancy": {"r²SCAN": 0.88, "PBEsol": 1.01, "RPBE": 0.74}, "Au antisite with a vacancy": {"r²SCAN": 3.77, "PBEsol": 3.96, "RPBE": 3.25}, "divacancy": {"r²SCAN": 1.78, "PBEsol": 1.97, "RPBE": 1.5}, "Al interstitial": {"r²SCAN": 1.64, "PBEsol": 1.61, "RPBE": 1.45}, "Au interstitial": {"r²SCAN": 2.71, "PBEsol": 2.6, "RPBE": 2.38}}, "Al": {"set mainly, in r²SCAN at 300 °C, by the": "Al antisite with a vacancy", "activation energy, eV": {"r²SCAN": 0.91, "PBEsol": 1.09, "RPBE": 1.08, "spread": "0.18 eV, or 17% of their mean size"}, "r²SCAN prefactor, cm²/s": 1e-07, "r²SCAN activation volume, in atoms' volumes": 0.63, "log10 of D, in cm²/s": {"100 °C": {"r²SCAN": -19.1, "PBEsol": -20.7, "RPBE": -17.2, "spread": 3.5}, "300 °C": {"r²SCAN": -14.9, "PBEsol": -15.9, "RPBE": -13.5, "spread": 2.4}, "400 °C": {"r²SCAN": -13.5, "PBEsol": -14.3, "RPBE": -11.7, "spread": 2.6}}}, "Au": {"set mainly, in r²SCAN at 300 °C, by the": "Au vacancy", "shares in that control, as d ln D / d ln(the carrier's rate)": {"Au vacancy": 0.56, "Al antisite with a vacancy": 0.43}, "activation energy, eV": {"r²SCAN": 1.06, "PBEsol": 1.21, "RPBE": 0.95, "spread": "0.26 eV, or 24% of their mean size"}, "r²SCAN prefactor, cm²/s": 2e-05, "r²SCAN activation volume, in atoms' volumes": 0.65, "log10 of D, in cm²/s": {"100 °C": {"r²SCAN": -18.4, "PBEsol": -20.0, "RPBE": -16.5, "spread": 3.5}, "300 °C": {"r²SCAN": -13.9, "PBEsol": -14.6, "RPBE": -12.4, "spread": 2.2}, "400 °C": {"r²SCAN": -12.5, "PBEsol": -13.0, "RPBE": -11.2, "spread": 1.8}}}, "whole formula units": {"set mainly, in r²SCAN at 300 °C, by the": "Au vacancy", "shares in that control, as d ln D / d ln(the carrier's rate)": {"Au vacancy": 0.6, "Al antisite with a vacancy": 0.33}, "activation energy, eV": {"r²SCAN": 1.14, "PBEsol": 1.19, "RPBE": 1.2, "spread": "0.07 eV, or 6% of their mean size"}, "r²SCAN prefactor, cm²/s": 1e-05, "r²SCAN activation volume, in atoms' volumes": 0.66, "log10 of D, in cm²/s": {"100 °C": {"r²SCAN": -20.5, "PBEsol": -21.4, "RPBE": -18.0, "spread": 3.4}, "300 °C": {"r²SCAN": -15.0, "PBEsol": -15.8, "RPBE": -13.4, "spread": 2.4}, "400 °C": {"r²SCAN": -13.4, "PBEsol": -14.1, "RPBE": -11.5, "spread": 2.6}}}}, "across (001)": {"each carrier's activation energy at its limiting saddle, eV": {"Al vacancy": {"r²SCAN": 2.11, "PBEsol": 2.35, "RPBE": 1.83}, "Au vacancy": {"r²SCAN": 1.65, "PBEsol": 1.75, "RPBE": 1.38}, "Al antisite with a vacancy": {"r²SCAN": 1.51, "PBEsol": 1.64, "RPBE": 1.25}, "Au antisite with a vacancy": {"r²SCAN": 4.1, "PBEsol": 4.32, "RPBE": 3.59}, "divacancy": {"r²SCAN": 2.24, "PBEsol": 2.44, "RPBE": 1.89}, "Al interstitial": {"r²SCAN": 2.29, "PBEsol": 2.32, "RPBE": 2.01}, "Au interstitial": {"r²SCAN": 3.31, "PBEsol": 3.16, "RPBE": 2.86}}, "Al": {"set mainly, in r²SCAN at 300 °C, by the": "Al vacancy", "activation energy, eV": {"r²SCAN": 1.93, "PBEsol": 1.76, "RPBE": 1.74, "spread": "0.20 eV, or 11% of their mean size"}, "r²SCAN prefactor, cm²/s": 0.2, "r²SCAN activation volume, in atoms' volumes": 0.88, "log10 of D, in cm²/s": {"100 °C": {"r²SCAN": -25.4, "PBEsol": -27.0, "RPBE": -22.0, "spread": 5.0}, "300 °C": {"r²SCAN": -17.7, "PBEsol": -19.2, "RPBE": -15.2, "spread": 4.0}, "400 °C": {"r²SCAN": -15.1, "PBEsol": -16.7, "RPBE": -12.9, "spread": 3.8}}}, "Au": {"set mainly, in r²SCAN at 300 °C, by the": "Au vacancy", "activation energy, eV": {"r²SCAN": 1.63, "PBEsol": 1.73, "RPBE": 1.37, "spread": "0.37 eV, or 23% of their mean size"}, "r²SCAN prefactor, cm²/s": 0.003, "r²SCAN activation volume, in atoms' volumes": 0.84, "log10 of D, in cm²/s": {"100 °C": {"r²SCAN": -24.4, "PBEsol": -25.8, "RPBE": -20.9, "spread": 4.9}, "300 °C": {"r²SCAN": -16.8, "PBEsol": -17.7, "RPBE": -14.5, "spread": 3.2}, "400 °C": {"r²SCAN": -14.7, "PBEsol": -15.4, "RPBE": -12.7, "spread": 2.7}}}, "whole formula units": {"set mainly, in r²SCAN at 300 °C, by the": "Al vacancy", "activation energy, eV": {"r²SCAN": 1.94, "PBEsol": 1.79, "RPBE": 1.71, "spread": "0.24 eV, or 13% of their mean size"}, "r²SCAN prefactor, cm²/s": 0.4, "r²SCAN activation volume, in atoms' volumes": 0.89, "log10 of D, in cm²/s": {"100 °C": {"r²SCAN": -25.5, "PBEsol": -27.0, "RPBE": -22.0, "spread": 5.0}, "300 °C": {"r²SCAN": -17.5, "PBEsol": -19.0, "RPBE": -15.1, "spread": 3.9}, "400 °C": {"r²SCAN": -15.0, "PBEsol": -16.5, "RPBE": -12.8, "spread": 3.7}}}}}, "0.2 at.% more Au": {"across (100)": {"each carrier's activation energy at its limiting saddle, eV": {"Al vacancy": {"r²SCAN": 1.12, "PBEsol": 1.38, "RPBE": 0.93}, "Au vacancy": {"r²SCAN": 2.64, "PBEsol": 2.72, "RPBE": 2.29}, "Al antisite with a vacancy": {"r²SCAN": 4.47, "PBEsol": 4.55, "RPBE": 3.97}, "Au antisite with a vacancy": {"r²SCAN": 1.09, "PBEsol": 1.34, "RPBE": 0.83}, "divacancy": {"r²SCAN": 2.32, "PBEsol": 2.52, "RPBE": 1.95}, "Al interstitial": {"r²SCAN": 3.06, "PBEsol": 2.97, "RPBE": 2.7}, "Au interstitial": {"r²SCAN": 2.26, "PBEsol": 2.19, "RPBE": 1.94}}, "Al": {"set mainly, in r²SCAN at 300 °C, by the": "Al vacancy", "activation energy, eV": {"r²SCAN": 1.13, "PBEsol": 1.38, "RPBE": 0.93, "spread": "0.45 eV, or 40% of their mean size"}, "r²SCAN prefactor, cm²/s": 0.005, "r²SCAN activation volume, in atoms' volumes": 0.81, "log10 of D, in cm²/s": {"100 °C": {"r²SCAN": -17.6, "PBEsol": -20.9, "RPBE": -15.2, "spread": 5.7}, "300 °C": {"r²SCAN": -12.2, "PBEsol": -14.4, "RPBE": -10.8, "spread": 3.6}, "400 °C": {"r²SCAN": -10.8, "PBEsol": -12.6, "RPBE": -9.6, "spread": 3.0}}}, "Au": {"set mainly, in r²SCAN at 300 °C, by the": "Au antisite with a vacancy", "activation energy, eV": {"r²SCAN": 1.07, "PBEsol": 1.35, "RPBE": 0.82, "spread": "0.54 eV, or 50% of their mean size"}, "r²SCAN prefactor, cm²/s": 1e-05, "r²SCAN activation volume, in atoms' volumes": 0.74, "log10 of D, in cm²/s": {"100 °C": {"r²SCAN": -19.6, "PBEsol": -23.0, "RPBE": -17.1, "spread": 5.9}, "300 °C": {"r²SCAN": -14.4, "PBEsol": -16.7, "RPBE": -13.0, "spread": 3.7}, "400 °C": {"r²SCAN": -13.0, "PBEsol": -14.9, "RPBE": -12.0, "spread": 2.9}}}, "whole formula units": {"set mainly, in r²SCAN at 300 °C, by the": "Au antisite with a vacancy", "activation energy, eV": {"r²SCAN": 1.08, "PBEsol": 1.35, "RPBE": 0.82, "spread": "0.53 eV, or 49% of their mean size"}, "r²SCAN prefactor, cm²/s": 2e-05, "r²SCAN activation volume, in atoms' volumes": 0.74, "log10 of D, in cm²/s": {"100 °C": {"r²SCAN": -19.3, "PBEsol": -22.8, "RPBE": -16.9, "spread": 5.9}, "300 °C": {"r²SCAN": -14.1, "PBEsol": -16.4, "RPBE": -12.7, "spread": 3.7}, "400 °C": {"r²SCAN": -12.7, "PBEsol": -14.6, "RPBE": -11.7, "spread": 2.9}}}}, "along b": {"each carrier's activation energy at its limiting saddle, eV": {"Al vacancy": {"r²SCAN": 0.92, "PBEsol": 1.16, "RPBE": 0.73}, "Au vacancy": {"r²SCAN": 2.18, "PBEsol": 2.23, "RPBE": 1.91}, "Al antisite with a vacancy": {"r²SCAN": 3.84, "PBEsol": 3.92, "RPBE": 3.46}, "Au antisite with a vacancy": {"r²SCAN": 0.81, "PBEsol": 1.05, "RPBE": 0.53}, "divacancy": {"r²SCAN": 1.78, "PBEsol": 1.97, "RPBE": 1.5}, "Al interstitial": {"r²SCAN": 2.62, "PBEsol": 2.58, "RPBE": 2.35}, "Au interstitial": {"r²SCAN": 1.73, "PBEsol": 1.63, "RPBE": 1.47}}, "Al": {"set mainly, in r²SCAN at 300 °C, by the": "Al vacancy", "activation energy, eV": {"r²SCAN": 0.95, "PBEsol": 1.16, "RPBE": 0.75, "spread": "0.41 eV, or 43% of their mean size"}, "r²SCAN prefactor, cm²/s": 0.002, "r²SCAN activation volume, in atoms' volumes": 0.68, "log10 of D, in cm²/s": {"100 °C": {"r²SCAN": -15.5, "PBEsol": -18.3, "RPBE": -13.1, "spread": 5.2}, "300 °C": {"r²SCAN": -11.0, "PBEsol": -12.8, "RPBE": -9.6, "spread": 3.2}, "400 °C": {"r²SCAN": -9.8, "PBEsol": -11.3, "RPBE": -8.6, "spread": 2.7}}}, "Au": {"set mainly, in r²SCAN at 300 °C, by the": "Au antisite with a vacancy", "activation energy, eV": {"r²SCAN": 0.81, "PBEsol": 1.08, "RPBE": 0.53, "spread": "0.54 eV, or 68% of their mean size"}, "r²SCAN prefactor, cm²/s": 1e-06, "r²SCAN activation volume, in atoms' volumes": 0.64, "log10 of D, in cm²/s": {"100 °C": {"r²SCAN": -17.0, "PBEsol": -20.0, "RPBE": -14.5, "spread": 5.5}, "300 °C": {"r²SCAN": -13.1, "PBEsol": -15.1, "RPBE": -11.7, "spread": 3.4}, "400 °C": {"r²SCAN": -12.1, "PBEsol": -13.6, "RPBE": -11.0, "spread": 2.6}}}, "whole formula units": {"set mainly, in r²SCAN at 300 °C, by the": "Au antisite with a vacancy", "activation energy, eV": {"r²SCAN": 0.82, "PBEsol": 1.08, "RPBE": 0.55, "spread": "0.54 eV, or 66% of their mean size"}, "r²SCAN prefactor, cm²/s": 2e-06, "r²SCAN activation volume, in atoms' volumes": 0.64, "log10 of D, in cm²/s": {"100 °C": {"r²SCAN": -16.8, "PBEsol": -19.8, "RPBE": -14.3, "spread": 5.5}, "300 °C": {"r²SCAN": -12.9, "PBEsol": -14.8, "RPBE": -11.4, "spread": 3.4}, "400 °C": {"r²SCAN": -11.8, "PBEsol": -13.3, "RPBE": -10.8, "spread": 2.5}}}}, "across (001)": {"each carrier's activation energy at its limiting saddle, eV": {"Al vacancy": {"r²SCAN": 1.12, "PBEsol": 1.38, "RPBE": 0.93}, "Au vacancy": {"r²SCAN": 2.64, "PBEsol": 2.72, "RPBE": 2.29}, "Al antisite with a vacancy": {"r²SCAN": 4.47, "PBEsol": 4.55, "RPBE": 3.97}, "Au antisite with a vacancy": {"r²SCAN": 1.15, "PBEsol": 1.41, "RPBE": 0.87}, "divacancy": {"r²SCAN": 2.24, "PBEsol": 2.44, "RPBE": 1.89}, "Al interstitial": {"r²SCAN": 3.28, "PBEsol": 3.29, "RPBE": 2.91}, "Au interstitial": {"r²SCAN": 2.33, "PBEsol": 2.19, "RPBE": 1.96}}, "Al": {"set mainly, in r²SCAN at 300 °C, by the": "Al vacancy", "activation energy, eV": {"r²SCAN": 1.12, "PBEsol": 1.37, "RPBE": 0.91, "spread": "0.46 eV, or 40% of their mean size"}, "r²SCAN prefactor, cm²/s": 0.003, "r²SCAN activation volume, in atoms' volumes": 0.77, "log10 of D, in cm²/s": {"100 °C": {"r²SCAN": -17.7, "PBEsol": -21.0, "RPBE": -15.3, "spread": 5.7}, "300 °C": {"r²SCAN": -12.4, "PBEsol": -14.5, "RPBE": -10.9, "spread": 3.6}, "400 °C": {"r²SCAN": -10.9, "PBEsol": -12.7, "RPBE": -9.7, "spread": 3.0}}}, "Au": {"set mainly, in r²SCAN at 300 °C, by the": "Au antisite with a vacancy", "activation energy, eV": {"r²SCAN": 1.14, "PBEsol": 1.4, "RPBE": 0.87, "spread": "0.53 eV, or 47% of their mean size"}, "r²SCAN prefactor, cm²/s": 2e-05, "r²SCAN activation volume, in atoms' volumes": 0.75, "log10 of D, in cm²/s": {"100 °C": {"r²SCAN": -20.3, "PBEsol": -23.5, "RPBE": -17.7, "spread": 5.8}, "300 °C": {"r²SCAN": -14.8, "PBEsol": -16.9, "RPBE": -13.3, "spread": 3.6}, "400 °C": {"r²SCAN": -13.3, "PBEsol": -15.0, "RPBE": -12.2, "spread": 2.8}}}, "whole formula units": {"set mainly, in r²SCAN at 300 °C, by the": "Au antisite with a vacancy", "activation energy, eV": {"r²SCAN": 1.14, "PBEsol": 1.4, "RPBE": 0.87, "spread": "0.53 eV, or 46% of their mean size"}, "r²SCAN prefactor, cm²/s": 4e-05, "r²SCAN activation volume, in atoms' volumes": 0.75, "log10 of D, in cm²/s": {"100 °C": {"r²SCAN": -20.0, "PBEsol": -23.2, "RPBE": -17.4, "spread": 5.8}, "300 °C": {"r²SCAN": -14.5, "PBEsol": -16.6, "RPBE": -13.0, "spread": 3.6}, "400 °C": {"r²SCAN": -13.0, "PBEsol": -14.8, "RPBE": -11.9, "spread": 2.9}}}}}}, "for reference, copper, calculated alike": {"set mainly, in r²SCAN at 300 °C, by the": "Cu vacancy", "activation energy, eV": {"r²SCAN": 1.96, "PBEsol": 2.07, "RPBE": 1.68, "spread": "0.39 eV, or 20% of their mean size"}, "r²SCAN prefactor, cm²/s": 0.05, "r²SCAN activation volume, in atoms' volumes": 0.83, "log10 of D, in cm²/s": {"100 °C": {"r²SCAN": -27.8, "PBEsol": -29.3, "RPBE": -24.1, "spread": 5.2}, "300 °C": {"r²SCAN": -18.6, "PBEsol": -19.5, "RPBE": -16.1, "spread": 3.4}, "400 °C": {"r²SCAN": -16.0, "PBEsol": -16.8, "RPBE": -13.9, "spread": 2.9}}}, "doubts": ["Some of these results are doubtful; see the notes after them."], "notes_on_the_results": {"doubts": ["For the Au vacancy: The potential's search left paths untried or unsettled that might be lower across (100) and across (001).", "For the Al antisite with a vacancy: The potential's search left paths untried or unsettled that might be lower.", "For the Au antisite with a vacancy: The potential's search left paths untried or unsettled that might be lower across (100) and across (001).", "For the divacancy: The potential's search left paths untried or unsettled that might be lower."]}}